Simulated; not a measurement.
{"series": "Adsorption of compounds of W on hydroxylated bixbyite Y₂O₃(111), with 3.1 bridging OH per nm²", "what_changes": "the ligands", "about": "These values are gathered from the members' own records, and the series may have further members that aren't given here. A pair of members is compared in the methods that have both. The methods disagree on it if two put it in opposite orders, each by more than any stated margin, and it's otherwise too close to tell if one is within that margin. Signs are counted likewise. A percentage is null where the mean size is within the margin. Agreement between methods doesn't show that they're right.", "quantities": [{"quantity": "adsorption energy, in eV", "methods_and_checks": ["Plane-wave PAW DFT, with one adsorbate in a periodic slab's cell. A learned potential proposed the poses, r²SCAN+rVV10 relaxed the best, and the other functionals took its lowest structure, which they relaxed again on metals and left as it was elsewhere, so another form may be lower in them. Each value is for the lowest structure found in which the adsorbate stays whole, counted from the clean slab and the free adsorbate, and is negative for binding. A member that reacted in every start, or in effect in its lowest structure, is missing. Reactions weren't searched for and no barrier was calculated, so a member with no remark on a lower product may be only metastable too. Members can also differ in their cell, as each one's coverage shows, and unlike surfaces in their slab's thickness and in how fully they're ended."], "members": [{"member": "WCl5", "note": "0.5 per nm²; W bonded to the surface's O at 1.81 Å, hydrogen-bonded, with 1 Y–O bond of the slab opened; the search also met a lower product of a reaction, at -4.87 eV in r²SCAN+rVV10; its class is unchecked against measurements", "r²SCAN+rVV10": -4.13, "rev-vdW-DF2": -3.63, "RPBE-D3": -3.55, "HSE06-D3": -4.45, "ωB97M-V": -4.29}, {"member": "WF6", "note": "0.5 per nm²; W bonded to the surface's O at 1.74 Å, with 2 Y–O and 1 O–H bonds of the slab opened; its class is unchecked against measurements", "r²SCAN+rVV10": -3.72, "rev-vdW-DF2": -3.15, "RPBE-D3": -2.71, "HSE06-D3": -3.76, "ωB97M-V": -3.8}, {"member": "W(CO)6", "note": "0.5 per nm²; O bonded to the surface's Y at 2.37 Å, hydrogen-bonded; its class is unchecked against measurements", "r²SCAN+rVV10": -1.63, "rev-vdW-DF2": -1.28, "RPBE-D3": -1.06, "HSE06-D3": -1.88, "ωB97M-V": -1.45}, {"member": "W(NtBu)2(NMe2)2", "note": "0.5 per nm²; W bonded to the surface's O at 2.08 Å, with 2 Y–O bonds of the slab opened; its class is unchecked against measurements", "r²SCAN+rVV10": -2.13, "rev-vdW-DF2": -1.62, "RPBE-D3": -1.51, "HSE06-D3": -2.39, "ωB97M-V": -2.28}], "agreement": {"margin": 0.05, "all methods": {"on_each_member's_sign": {"agree": 4, "disagree": 0}, "on_each_pair's_order": {"agree": 6, "disagree": 0}}, "rev-vdW-DF2 against r²SCAN+rVV10": {"on_each_member's_sign": {"agree": 4, "disagree": 0}, "on_each_pair's_order": {"agree": 6, "disagree": 0}, "mean_difference": 0.482, "mean_absolute_difference_as_percent_of_the_mean_size": 16.6, "mean_absolute_difference_in_changes_between_members_as_percent_of_their_mean_size": 7.4}, "RPBE-D3 against r²SCAN+rVV10": {"on_each_member's_sign": {"agree": 4, "disagree": 0}, "on_each_pair's_order": {"agree": 6, "disagree": 0}, "mean_difference": 0.695, "mean_absolute_difference_as_percent_of_the_mean_size": 23.9, "mean_absolute_difference_in_changes_between_members_as_percent_of_their_mean_size": 15.0}, "HSE06-D3 against r²SCAN+rVV10": {"on_each_member's_sign": {"agree": 4, "disagree": 0}, "on_each_pair's_order": {"agree": 6, "disagree": 0}, "mean_difference": -0.218, "mean_absolute_difference_as_percent_of_the_mean_size": 7.5, "mean_absolute_difference_in_changes_between_members_as_percent_of_their_mean_size": 9.4}, "ωB97M-V against r²SCAN+rVV10": {"on_each_member's_sign": {"agree": 4, "disagree": 0}, "on_each_pair's_order": {"agree": 6, "disagree": 0}, "mean_difference": -0.0525, "mean_absolute_difference_as_percent_of_the_mean_size": 4.9, "mean_absolute_difference_in_changes_between_members_as_percent_of_their_mean_size": 12.0}}}]}